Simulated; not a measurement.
{"formula": "Ca6CrN5", "space_group": "P6_3/mcm", "property": "magnetic ground state among collinear orders", "method": {"name": "r²SCAN", "program": "dft", "known_error": "On insulators without a U in our tests, it told rightly whether a magnet has a net moment or is an antiferromagnet in 124 of 135, missed measured ordered moments by 0.4 μB on average, and gave an order to 9 of 22 that really have none. Its competing phases and elements may have used one too. Put on one zero, their energies agreed within 0.13 meV per atom in nine of ten, but about one magnetic run in fifty ended in another state."}, "notes": ["The moments are spins alone, and a site's is that within a sphere whose radius is about 0.4 of its atom's shortest bond.", "A label such as N2 counts that element's sites, in the structure's order."], "caution": "Some of these results are doubtful; see the notes after them.", "structure": {"cell": {"a": 6.223, "c": 12.244}, "sites": [["Ca", "12k", 0.3975, 0, 0.1186], ["Cr", "2a", 0, 0, 0.25], ["N", "4d", "1/3", "2/3", 0], ["N", "6g", 0.7142, 0, 0.25]], "relaxed_in": "r²SCAN", "starting_structure": "a guess, made by putting other elements into another crystal's structure, and relaxing or resizing it with learned potentials"}, "values": {"magnetic_order": "antiferromagnetic", "kind_of_order_is_decided_in_this_method": true, "net_moment_μB_per_formula_unit": 0.0, "site_moments_μB": {"Cr": [0.77, -0.77], "N2": [0.05, -0.05]}, "list_of_orders_from_another_structure_or_filling": [{"order": "the ground state's order (spins opposed in all of the Cr–Cr pairs at 6.12 Å and half at 6.21 Å)", "energy_meV_per_magnetic_atom": -1.5}, {"order": "spins opposed in all of the Cr–Cr pairs at 6.12 Å and all at 6.21 Å", "energy_meV_per_magnetic_atom": -1.1}, {"order": "spins opposed in none of the Cr–Cr pairs at 6.12 Å and half at 6.21 Å", "energy_meV_per_magnetic_atom": -0.7}, {"order": "spins opposed in all of the Cr–Cr pairs at 6.12 Å and none at 6.21 Å", "energy_meV_per_magnetic_atom": -0.7}, {"order": "parallel spins", "energy_meV_per_magnetic_atom": 0}]}, "ground_state": {"method": "r²SCAN", "program": "dft", "energy_above_hull_meV_per_atom": 18}, "notes_on_the_results": {"notes": ["By their coarse meshes of k-points, the list's energies can be several meV off.", "The runs in the list of orders had another structure, spin state or filling of the orbitals than the ground state, so their energies don't measure the coupling of its spins.", "Spins are opposed in all of the Cr–Cr pairs at 6.12 Å and in 2/3 at 6.22 Å. The spins form alternating (102) layers, 4.0 Å apart. With its spins parallel, the net moment is 1.00 μB per formula unit, which counts the spin outside the spheres too.", "This is the lowest state found from 20 collinear starts. The list's distances and energies, per Cr, are from rougher runs with fewer k-points, on one structure close to the final one. With the two compared states relaxed and with the full k-points, this state lies 1.5 meV per Cr below parallel spins. The list leaves out further states, from −0.4 up.", "Parallel spins gain 204 meV per Cr on leaving the crystal's symmetry, under which the electrons share a degenerate level's orbitals equally. That comes from filling some of those orbitals rather than others, together with the distortion, and mostly from the filling if the atoms hardly move. The comparison of the orders allows for it.", "A distortion to a lower symmetry strains the crystal by up to 0.6% and shifts atoms by up to 0.09 Å, which is averaged out in the structure that is given. Before that averaging, Cr has 3 N (2 at 1.75 and 1 at 1.84 Å).", "Without a U, the gap in r²SCAN of a compound with moments on an open d shell can be several times too narrow."]}}